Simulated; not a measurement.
{"series": "Paramagnetic pairs with Si on a site of Ga in zinc-blende GaAs, at the charge 0", "what_changes": "its partner (a small v is a vacancy)", "about": "These values are gathered from the members' own records, and the series may have further members that aren't given here. A pair of members is compared in the methods that have both. The methods disagree on it if two put it in opposite orders, each by more than any stated margin, and it's otherwise too close to tell if one is within that margin. Signs are counted likewise. A percentage is null where the mean size is within the margin. Agreement between methods doesn't show that they're right.", "quantities": [{"quantity": "the principal hyperfine coupling of ⁷⁵As, for the shell and along the axis where it's largest in HSE06, in MHz", "methods_and_checks": ["These are calculated by DFT in VASP, in HSE06, a dielectric-dependent PBE0, r²SCAN and PBEsol, all at HSE06's static structure, with no spin–orbit coupling. Even in the hybrids, a small isotropic part can be off by tens of per cent or more for that reason, as each record's tests on radicals show. Each cell has one k-point. For the same spin density a coupling goes as 1/S. Against measured couplings, HSE06's median error in size was 7% for nuclei other than transition-metal guests' own, which passed our check, and 39% for those, which missed it: d³ and d⁵ ions were too small, and the d⁷ and d⁸ ions of Co, Ni and Cu too large."], "members": [{"member": "N_As, S = 1/2", "note": "never the lowest charge; its spin is spread widely. In PBEsol this coupling differs between the one k-point and a mesh by 44% of the larger.", "HSE06": 138.0, "DD-PBE0": 133.0, "r²SCAN": 135.0, "PBEsol": 123.0}, {"member": "v_Ga, S = 1", "note": "another state is close", "HSE06": 347.0, "DD-PBE0": 270.0, "r²SCAN": 305.0, "PBEsol": 225.0}], "agreement": {"margin": 1.0, "all methods": {"on_each_member's_sign": {"agree": 2, "disagree": 0}, "on_each_pair's_order": {"agree": 1, "disagree": 0}}, "DD-PBE0 against HSE06": {"on_each_member's_sign": {"agree": 2, "disagree": 0}, "on_each_pair's_order": {"agree": 1, "disagree": 0}, "mean_difference": -41.0, "mean_absolute_difference_as_percent_of_the_mean_size": 16.9, "mean_absolute_difference_in_changes_between_members_as_percent_of_their_mean_size": 34.4}, "r²SCAN against HSE06": {"on_each_member's_sign": {"agree": 2, "disagree": 0}, "on_each_pair's_order": {"agree": 1, "disagree": 0}, "mean_difference": -22.5, "mean_absolute_difference_as_percent_of_the_mean_size": 9.3, "mean_absolute_difference_in_changes_between_members_as_percent_of_their_mean_size": 18.7}, "PBEsol against HSE06": {"on_each_member's_sign": {"agree": 2, "disagree": 0}, "on_each_pair's_order": {"agree": 1, "disagree": 0}, "mean_difference": -68.5, "mean_absolute_difference_as_percent_of_the_mean_size": 28.2, "mean_absolute_difference_in_changes_between_members_as_percent_of_their_mean_size": 51.2}}}, {"quantity": "the principal hyperfine coupling of ⁶⁹Ga, for the shell and along the axis where it's largest in HSE06, in MHz", "methods_and_checks": ["These are calculated by DFT in VASP, in HSE06, a dielectric-dependent PBE0, r²SCAN and PBEsol, all at HSE06's static structure, with no spin–orbit coupling. Even in the hybrids, a small isotropic part can be off by tens of per cent or more for that reason, as each record's tests on radicals show. Each cell has one k-point. For the same spin density a coupling goes as 1/S. Against measured couplings, HSE06's median error in size was 7% for nuclei other than transition-metal guests' own, which passed our check, and 39% for those, which missed it: d³ and d⁵ ions were too small, and the d⁷ and d⁸ ions of Co, Ni and Cu too large."], "members": [{"member": "N_As, S = 1/2", "note": "never the lowest charge; its spin is spread widely. In PBEsol this coupling differs between the one k-point and a mesh by 19% of the larger.", "HSE06": 596.0, "DD-PBE0": 541.0, "r²SCAN": 592.0, "PBEsol": 474.0}, {"member": "v_Ga, S = 1", "note": "another state is close. In PBEsol this coupling differs between the one k-point and a mesh by 19% of the larger.", "HSE06": 40.2, "DD-PBE0": 37.3, "r²SCAN": 39.7, "PBEsol": 32.5}], "agreement": {"margin": 1.0, "all methods": {"on_each_member's_sign": {"agree": 2, "disagree": 0}, "on_each_pair's_order": {"agree": 1, "disagree": 0}}, "DD-PBE0 against HSE06": {"on_each_member's_sign": {"agree": 2, "disagree": 0}, "on_each_pair's_order": {"agree": 1, "disagree": 0}, "mean_difference": -29.0, "mean_absolute_difference_as_percent_of_the_mean_size": 9.1, "mean_absolute_difference_in_changes_between_members_as_percent_of_their_mean_size": 9.4}, "r²SCAN against HSE06": {"on_each_member's_sign": {"agree": 2, "disagree": 0}, "on_each_pair's_order": {"agree": 1, "disagree": 0}, "mean_difference": -2.25, "mean_absolute_difference_as_percent_of_the_mean_size": 0.7, "mean_absolute_difference_in_changes_between_members_as_percent_of_their_mean_size": 0.6}, "PBEsol against HSE06": {"on_each_member's_sign": {"agree": 2, "disagree": 0}, "on_each_pair's_order": {"agree": 1, "disagree": 0}, "mean_difference": -64.8, "mean_absolute_difference_as_percent_of_the_mean_size": 20.4, "mean_absolute_difference_in_changes_between_members_as_percent_of_their_mean_size": 20.6}}}]}